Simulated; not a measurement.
{"series": "Wet etching of Si(OH)₃–NH₂ by HF₂⁻", "what_changes": "the number of explicit waters", "about": "These values are gathered from the members' own records, and the series may have further members that aren't given here. A pair of members is compared in the methods that have both. The methods disagree on it if two put it in opposite orders, each by more than any stated margin, and it's otherwise too close to tell if one is within that margin. Signs are counted likewise. A percentage is null where the mean size is within the margin. Agreement between methods doesn't show that they're right.", "quantities": [{"quantity": "the free-energy barrier at 25 °C, in kJ/mol, as the largest rise from the separate reactants, their complex or an intermediate", "methods_and_checks": ["Each cluster is a free molecule, whose name gives the bond that breaks after a dash, or as atoms 1 and 2 of its SMILES, and one step's rate isn't a film's etch rate. The functionals' values are def2-TZVPD single points by PySCF 2.15.1, in SMD water unless another continuum is named, on B3LYP-D4's structures, which a learned potential proposed, and with B3LYP-D4's vibrations. Any CCSD(T) is Psi4 1.11's DLPNO, with MP2's correction to the basis limit and ωB97M-V's solvation. The separate reactants are the cluster alone, and the etchant with its waters, each at 1 mol/L but for water, which is pure. Every method's barrier is along the path whose top is the lowest found by ωB97M-V, though it may start from a minimum beside that path, and every method's highest free energy is on that same path, which needn't be the lowest by the other methods. These calculations missed their check against measurements. ωB97M-V's barriers are 13 kJ/mol (17%) off on average for molecules in water, and order 49 of 53 clearly different pairs rightly, but its differences are about as far off as the measured ones are large. Against films' etch rates it's 27 kJ/mol (30%) off for Si, Ge and their compounds, and 44 (54%) too low for metals' oxides. It orders only 24 of 35 clear pairs of films rightly, and wrongly makes nitride faster than silica in dilute HF, and Ge slower than Si in H₂O₂.", {"for": ["no further water molecules", "1 further water molecule"], "about": "The continuum alone hydrates a small ion too weakly, so with few waters the separate reactants lie too high, by tens of kJ/mol where there are none, and the levels above them are too low. The barrier can still be much higher, with so little water to carry a proton or hydrate the group that leaves."}], "members": [{"member": "no further water molecules", "note": "Associative.", "ωB97M-V": 48.3, "PBE0-D3(BJ)": 60.2, "r²SCAN-D4": 57.3, "LC-ωPBE-D3(BJ)": 58.3, "CCSD(T)": 44.2, "ωB97M-V in C-PCM": 52.5}, {"member": "1 further water molecule", "note": "Associative.", "ωB97M-V": 47.1, "PBE0-D3(BJ)": 53.2, "LC-ωPBE-D3(BJ)": 56.6, "CCSD(T)": 49.8, "ωB97M-V in C-PCM": 52.9}, {"member": "2 further water molecules", "note": "Associative.", "ωB97M-V": 48.8, "PBE0-D3(BJ)": 48.4, "r²SCAN-D4": 35.1, "LC-ωPBE-D3(BJ)": 52.2, "CCSD(T)": 58.0, "ωB97M-V in C-PCM": 54.1}, {"member": "3 further water molecules", "note": "Associative.", "ωB97M-V": 40.4, "PBE0-D3(BJ)": 37.9, "r²SCAN-D4": 23.2, "LC-ωPBE-D3(BJ)": 44.6, "CCSD(T)": 51.6, "ωB97M-V in C-PCM": 42.2}, {"member": "4 further water molecules", "note": "Associative.", "ωB97M-V": 31.8, "PBE0-D3(BJ)": 30.0, "r²SCAN-D4": 21.2, "LC-ωPBE-D3(BJ)": 35.5, "CCSD(T)": 43.2, "ωB97M-V in C-PCM": 32.4}, {"member": "6 further water molecules", "note": "Associative.", "ωB97M-V": 23.9, "PBE0-D3(BJ)": 33.9, "r²SCAN-D4": 26.6, "LC-ωPBE-D3(BJ)": 26.6, "ωB97M-V in C-PCM": 28.4}]}, {"quantity": "the path's highest free energy above the separate reactants at 25 °C, in kJ/mol", "methods_and_checks": ["Each cluster is a free molecule, whose name gives the bond that breaks after a dash, or as atoms 1 and 2 of its SMILES, and one step's rate isn't a film's etch rate. The functionals' values are def2-TZVPD single points by PySCF 2.15.1, in SMD water unless another continuum is named, on B3LYP-D4's structures, which a learned potential proposed, and with B3LYP-D4's vibrations. Any CCSD(T) is Psi4 1.11's DLPNO, with MP2's correction to the basis limit and ωB97M-V's solvation. The separate reactants are the cluster alone, and the etchant with its waters, each at 1 mol/L but for water, which is pure. Every method's barrier is along the path whose top is the lowest found by ωB97M-V, though it may start from a minimum beside that path, and every method's highest free energy is on that same path, which needn't be the lowest by the other methods. These calculations missed their check against measurements. ωB97M-V's barriers are 13 kJ/mol (17%) off on average for molecules in water, and order 49 of 53 clearly different pairs rightly, but its differences are about as far off as the measured ones are large. Against films' etch rates it's 27 kJ/mol (30%) off for Si, Ge and their compounds, and 44 (54%) too low for metals' oxides. It orders only 24 of 35 clear pairs of films rightly, and wrongly makes nitride faster than silica in dilute HF, and Ge slower than Si in H₂O₂.", {"for": ["no further water molecules", "1 further water molecule"], "about": "The continuum alone hydrates a small ion too weakly, so with few waters the separate reactants lie too high, by tens of kJ/mol where there are none, and the levels above them are too low. The barrier can still be much higher, with so little water to carry a proton or hydrate the group that leaves."}], "members": [{"member": "no further water molecules", "ωB97M-V": 45.2, "PBE0-D3(BJ)": 56.2, "r²SCAN-D4": 47.5, "LC-ωPBE-D3(BJ)": 58.3, "CCSD(T)": 41.0, "ωB97M-V in C-PCM": 50.3}, {"member": "1 further water molecule", "ωB97M-V": 47.1, "PBE0-D3(BJ)": 53.2, "LC-ωPBE-D3(BJ)": 56.6, "CCSD(T)": 49.8, "ωB97M-V in C-PCM": 52.9}, {"member": "2 further water molecules", "ωB97M-V": 48.8, "PBE0-D3(BJ)": 48.4, "r²SCAN-D4": 35.1, "LC-ωPBE-D3(BJ)": 52.2, "CCSD(T)": 58.0, "ωB97M-V in C-PCM": 54.1}, {"member": "3 further water molecules", "ωB97M-V": 40.4, "PBE0-D3(BJ)": 37.9, "r²SCAN-D4": 23.2, "LC-ωPBE-D3(BJ)": 44.6, "CCSD(T)": 51.6, "ωB97M-V in C-PCM": 42.2}, {"member": "4 further water molecules", "ωB97M-V": 31.8, "PBE0-D3(BJ)": 29.7, "r²SCAN-D4": 14.6, "LC-ωPBE-D3(BJ)": 35.5, "CCSD(T)": 43.2, "ωB97M-V in C-PCM": 32.4}, {"member": "6 further water molecules", "ωB97M-V": 23.9, "PBE0-D3(BJ)": 24.7, "r²SCAN-D4": 15.3, "LC-ωPBE-D3(BJ)": 23.6, "ωB97M-V in C-PCM": 28.4}]}]}